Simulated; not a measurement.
{"formula": "AlTa3Te6", "space_group": "Pnma", "property": "Bader charges", "method": {"name": "r²SCAN+rVV10, with Bader's analysis of the density", "program": "our DFT code", "known_error": "In our tests on over 100 crystals, our DFT code's and VASP's mean charges of an element differed by 0.01 e in the median, and by about 0.3 e at most, in perchlorates, where our DFT code's match a calculation with all the electrons."}, "notes": ["Sites are numbered by element in the order of the structure's list, and are given only where an element's atoms differ by 0.05 e or more.", "A Bader charge is not an oxidation state: in a salt it's usually smaller, and in an alloy it also counts how the atoms share the space.", "Our own script averages the atoms' charges, and gives any maximum of the density on a bond between two like atoms of a non-metal or metalloid to those atoms.", "Electrons between the atoms, as in an electride, count as an atom's unless the density has a maximum there.", "The values leave out spin–orbit coupling."], "structure": {"cell": {"a": 6.455, "b": 14.096, "c": 11.683}, "sites": [["Al", "4c", 0.0717, 0.25, 0.0744], ["Ta", "4c", 0.1663, 0.25, 0.8336], ["Ta", "4c", 0.1861, 0.25, 0.5359], ["Ta", "4c", 0.4687, 0.25, 0.1859], ["Te", "8d", 0.1494, 0.6225, 0.4959], ["Te", "8d", 0.1521, 0.6165, 0.1811], ["Te", "8d", 0.2057, 0.6205, 0.844]], "relaxed_in": "r²SCAN+rVV10", "starting_structure": "a guess, made by putting other elements into another crystal's structure, and relaxing or resizing it with learned potentials"}, "values": {"mean_charges_e": {"Al": 1.23, "Ta": 1.07, "Te": -0.74}, "charges_of_unlike_sites_e": {"Ta1": 1.18, "Ta2": 1.02, "Ta3": 1.01, "Te1": -0.8, "Te2": -0.66, "Te3": -0.77}, "mean_basin_volumes_Å3": {"Al": 10.0, "Ta": 16.2, "Te": 34.5}}, "ground_state": {"method": "r²SCAN+rVV10", "program": "our DFT code", "energy_above_hull_meV_per_atom": 7, "magnetic_order": "none"}, "run_times": {"this_property": ["Our DFT code, r²SCAN+rVV10 single point with Bader charges (40 atoms, 96 k-points): 2.5 min on 16 vCPUs (Intel Xeon)."]}}